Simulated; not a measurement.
{"series": "Adsorbed atoms at the B step (close-packed, with a triangular microfacet) on Ru(0001)", "what_changes": "the guest", "about": "These values are gathered from the members' own records, and the series may have further members that aren't given here. A pair of members is compared in the methods that have both. The methods disagree on it if two put it in opposite orders, each by more than any stated margin, and it's otherwise too close to tell if one is within that margin. Signs are counted likewise. A percentage is null where the mean size is within the margin. Agreement between methods doesn't show that they're right.", "quantities": [{"quantity": "the binding to the step, in eV", "methods_and_checks": ["Single points in VASP on PBEsol's structures, each stretched to the method's own bulk lattice, at 0 K and with no reconstruction. The method missed our check of whether guests gather at steps: r²SCAN+rVV10 matched 27 of 29 observations on our usual k-mesh, but so does always guessing steps. The cell's size is the largest numerical error that we found. In PBEsol tests of guests on Cu, Mo and Ru, terraces about 1.5 times as wide moved the binding by 0.01 to 0.12 eV, which is 5 to 40% of those over 0.1 eV."], "members": [{"member": "B", "r²SCAN+rVV10": 0.23, "PBEsol": 0.3, "RPBE": 0.23}, {"member": "Br", "r²SCAN+rVV10": 0.2, "PBEsol": 0.22, "RPBE": 0.23}, {"member": "C", "r²SCAN+rVV10": -0.28, "PBEsol": -0.18, "RPBE": -0.25}, {"member": "Cl", "note": "The single points leave forces of up to 0.40 eV/Å in RPBE, so relaxing further in that method would change the energy more than usual.", "r²SCAN+rVV10": 0.23, "PBEsol": 0.24, "RPBE": 0.24}, {"member": "F", "r²SCAN+rVV10": 0.43, "PBEsol": 0.43, "RPBE": 0.45}, {"member": "H", "r²SCAN+rVV10": 0.04, "PBEsol": 0.03, "RPBE": 0.04}, {"member": "I", "r²SCAN+rVV10": 0.16, "PBEsol": 0.18, "RPBE": 0.2}, {"member": "N", "r²SCAN+rVV10": -0.34, "PBEsol": -0.31, "RPBE": -0.3}, {"member": "O", "r²SCAN+rVV10": 0.08, "PBEsol": 0.09, "RPBE": 0.19}, {"member": "P", "r²SCAN+rVV10": 0.37, "PBEsol": 0.48, "RPBE": 0.3}, {"member": "S", "r²SCAN+rVV10": 0.07, "PBEsol": 0.09, "RPBE": 0.12}, {"member": "Si", "r²SCAN+rVV10": 0.74, "PBEsol": 0.83, "RPBE": 0.68}], "agreement": {"margin": 0.05, "all methods": {"on_each_member's_sign": {"agree": 11, "disagree": 0, "too_close_to_tell": 1}, "on_each_pair's_order": {"agree": 51, "disagree": 0, "too_close_to_tell": 15}}, "PBEsol against r²SCAN+rVV10": {"on_each_member's_sign": {"agree": 11, "disagree": 0, "too_close_to_tell": 1}, "on_each_pair's_order": {"agree": 58, "disagree": 0, "too_close_to_tell": 8}, "mean_difference": 0.0392, "mean_absolute_difference_as_percent_of_the_mean_size": 15.5, "mean_absolute_difference_in_changes_between_members_as_percent_of_their_mean_size": 14.2}, "RPBE against r²SCAN+rVV10": {"on_each_member's_sign": {"agree": 11, "disagree": 0, "too_close_to_tell": 1}, "on_each_pair's_order": {"agree": 52, "disagree": 0, "too_close_to_tell": 14}, "mean_difference": 0.0167, "mean_absolute_difference_as_percent_of_the_mean_size": 14.5, "mean_absolute_difference_in_changes_between_members_as_percent_of_their_mean_size": 16.1}}}]}